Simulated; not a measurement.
{"material": "C2/c SrAl₄O₇(001) on Fm-3m Mg₂Si(110)", "family": "junctions of semiconductors and insulators", "design": {"substrate": "Mg2Si", "film": "SrAl4O7", "fit": 1}, "method": "One abrupt interface between two stoichiometric slabs in vacuum, at 0 K, with the film strained to the substrate. Indices are on the axes of each space group's standard setting. Each crystal was relaxed beforehand in r²SCAN+rVV10 in VASP. The learned potential PET-MAD ranked its faces and endings, and with D3 chose the arrangement, and but for magnetic metals and some other magnets set the film's thinning and inner displacements and each slab's far face, which DFT holds as they are. r²SCAN+rVV10 in our DFT code (PAW, 480 eV, dipole correction) relaxed up to 6 Å on each side of the interface, and the same atoms of each slab alone, for up to three pairs of endings. The values are those of the pair with the highest work of separation less the cost of its two cuts, which is the potential's less what the bare slabs gain in DFT. Band edges are those of the unstrained bulk crystals in HSE06, plus any spin–orbit shift from r²SCAN in VASP, lined up by the atoms' potentials in each slab's middle, and followed to the interface along any field there.", "check_against_measurements": {"summary": "The valence offsets were compared with published measurements on 103 pairs, whatever face was measured, and the conduction offsets on 40, many of them derived from measured gaps. They were 0.91 and 0.93 eV off (root mean square). Half of the valence offsets were within 0.38 eV, but 19 missed by over 1 eV, and the worst by 3.9 eV. Sorted afterwards, those with a face that is said to be made neutral by a partly filled plane, or with a warning of a field, did no better than predicting no change, and those with a gap of over 6 eV were about 1.2 eV off. The work and the dipole are unchecked. About a fifth of the library was added after this comparison: most of its magnets, ordered alloys and semimetals, every crystal of over 24 atoms, and those with Pr, Nd or a noble gas.", "properties": {"valence offset": {"bar": "missed, with a mean error in a change of 0.92 eV, against a bar of 0.35 and 1.76 for predicting no change", "least_change_taken_as_resolved": "0.95 eV"}, "conduction offset": {"bar": "missed, with a mean error in a change of 0.70 eV, against a bar of 0.35 and 1.42 for predicting no change", "least_change_taken_as_resolved": "0.95 eV"}}}, "known_limit": "Our DFT code often warns that a k-mesh, which is shifted off Γ, lacks the crystal's symmetry. For 107 bulk crystals with that warning, the HSE06 gaps were within 0.1 eV of VASP's. Its effect on the slabs is untested.", "warnings": ["Nothing tests how far the two crystals would react in time, or whether this interface could be grown. Other faces, endings or oxygen contents can give very different values."], "caution": "Some of these results are doubtful; see the notes after them.", "substrate": {"formula": "Mg2Si", "space_group": "Fm-3m", "lattice_lengths_A": [6.322, 6.322, 6.322], "face": "(110)", "cells_in_the_ending": 1, "outer_planes_before_relaxing": "Mg₂Si, Mg₂Si at 2.2 Å", "on_the_relaxed_bare_face": "each element's outermost atom lies at a depth of 0.0 Å for Si and 0.1 Å for Mg", "hse06_gap_eV": 0.54, "r2scan_rvv10_gap_without_spin_orbit_coupling_eV": 0.4, "spin_orbit_coupling_included": false, "bare_ionisation_energy_eV": 4.24, "bare_electron_affinity_eV": 3.7}, "film": {"formula": "SrAl4O7", "space_group": "C2/c", "lattice_lengths_A": [13.008, 9.011, 5.534], "face": "(001)", "cells_in_the_ending": 1, "outer_planes_before_relaxing": "O₂, AlO at 0.7 Å, SrAl₂O at 1.1 Å, AlO at 1.4 Å", "on_the_relaxed_bare_face": "each element's outermost atom lies at a depth of 0.0 Å for O, 0.7 Å for Al and 0.8 Å for Sr", "note": "The lattice lengths are the unstrained crystal's, and the bare levels the strained film's.", "hse06_gap_eV": 5.59, "r2scan_rvv10_gap_without_spin_orbit_coupling_eV": 4.42, "spin_orbit_coupling_included": true, "bare_ionisation_energy_eV": 8.1, "bare_electron_affinity_eV": 2.5}, "fit": "1 cell of SrAl₄O₇(001) on 2 of Mg₂Si(110), with [110] along [1-1-2], in 56.5 Å² and 144 atoms; the film is strained by −0.8% and −2.8% in the plane and +1.2% along its normal", "values": {"valence_offset_eV": -4.07, "conduction_offset_eV": 0.99, "work_of_separation_J_per_m2": 1.5, "shortest_distance_across_A": 1.99, "interface_dipole_eV": -0.21, "alignment": "straddling (type I), with the lower conduction edge in Mg₂Si and the higher valence edge in Mg₂Si"}, "standard_errors": {}, "definitions": {"valence_offset_eV": "The film's valence edge less the substrate's.", "conduction_offset_eV": "The film's conduction edge less the substrate's.", "work_of_separation_J_per_m2": "The energy to part the interface into two relaxed slabs, with the film still strained.", "shortest_distance_across_A": "The shortest distance between an atom of the substrate and one of the film.", "interface_dipole_eV": "How far joining raises the film's levels against the substrate's, from where a common vacuum level puts them."}, "search": ["the learned potential PET-MAD, with D3's dispersion, relaxed 32 placings, and has a work of separation of 1.65 J/m² for this one", "Mg₂Si ends, before relaxing and in one cell of its face, in Mg₂Si, Mg₂Si at 2.2 Å", "SrAl₄O₇ ends, before relaxing and in one cell of its face, in O₂, AlO at 0.7 Å, SrAl₂O at 1.1 Å, AlO at 1.4 Å"], "other_endings": [], "bonding": "shortest distance across 1.99 Å (O–Mg, the film's atom first); contacts within 1.17 times their covalent radii and 0.7 Å of both atoms' shortest: O–Mg 7.1 per nm² at 1.99–2.13 Å, Al–Si 3.5 per nm² at 2.63–2.71 Å, Sr–Si 1.8 per nm² at 3.23 Å", "structure": {"cell_A": [[4.47, 6.322, 0.0], [-4.47, 6.322, 0.0], [0.0, 0.0, 53.76]], "symbols": "Mg Mg Si Mg Mg Si Mg Mg Si Mg Mg Si Mg Mg Si Mg Mg Si Mg Mg Si Mg Mg Si Mg Mg Si Mg Mg Si Mg Mg Si Mg Mg Si Mg Mg Si Mg Mg Si Mg Mg Si Mg Mg Si Mg Mg Si Mg Mg Si Mg Mg Si Mg Mg Si O O O Al Al Sr O Al Al O O O O O O Al Al Sr O Al Al O O O O O O Al Al Sr O Al Al O O O O O O Al Al Sr O Al Al O O O O O O Al Al Sr O Al Al O O O O O O Al Al Sr O Al Al O O O O O O Al Al Sr O Al Al O O O", "substrate_atoms": 60, "positions_from_the_learned_potential_A": [[-0.0, 4.61, 7.23], [-0.0, 1.7, 7.22], [2.23, 3.16, 7.11], [-2.23, 7.93, 9.34], [2.24, 4.72, 9.35], [-4.47, 6.32, 9.32], [0.0, 4.74, 11.6], [0.0, 1.58, 11.6], [2.24, 3.16, 11.6], [-2.24, 7.9, 13.83], [2.24, 4.74, 13.83], [0.0, 0.0, 13.83], [-0.0, 4.74, 16.07], [0.0, 1.58, 16.07], [2.24, 3.16, 16.07], [-2.24, 7.9, 18.3], [2.24, 4.74, 18.3], [0.0, 0.0, 18.3], [0.0, 4.74, 20.54], [0.0, 1.58, 20.54], [2.24, 3.16, 20.54], [-2.24, 7.9, 22.78], [2.24, 4.75, 22.78], [4.47, 6.32, 22.71], [0.01, 4.73, 25.05], [-0.03, 1.55, 24.96], [2.23, 3.17, 25.01], [-2.32, 7.85, 27.09], [2.3, 4.81, 27.24], [4.46, 6.33, 27.12], [-0.0, 10.93, 7.23], [-0.0, 8.03, 7.22], [2.23, 9.48, 7.11], [2.24, 7.93, 9.34], [-2.23, 4.72, 9.35], [0.0, 6.32, 9.32], [0.0, 11.06, 11.6], [-0.0, 7.9, 11.6], [2.24, 9.48, 11.6], [2.24, 7.9, 13.83], [-2.24, 4.74, 13.83], [0.0, 6.32, 13.83], [0.0, 11.06, 16.07], [-0.0, 7.9, 16.07], [2.24, 9.48, 16.07], [2.24, 7.9, 18.3], [-2.24, 4.74, 18.3], [0.0, 6.32, 18.3], [0.0, 11.06, 20.54], [-0.0, 7.9, 20.54], [2.24, 9.48, 20.54], [2.23, 7.89, 22.75], [-2.24, 4.75, 22.76], [-0.0, 6.32, 22.77], [0.0, 11.1, 24.98], [-0.0, 7.91, 25.02], [-2.24, 3.17, 24.93], [2.2, 8.02, 27.18], [-2.29, 4.62, 27.23], [-0.01, 6.3, 27.28], [1.53, 5.26, 46.65], [-1.7, 4.85, 46.45], [-0.19, 10.43, 46.35], [-1.53, 6.35, 45.69], [1.55, 6.94, 45.98], [0.12, 3.16, 45.98], [2.13, 8.58, 46.27], [1.42, 10.15, 45.91], [2.89, 4.74, 45.63], [-0.07, 7.13, 45.35], [2.86, 6.36, 44.87], [-2.82, 7.1, 44.85], [2.3, 3.68, 44.34], [-3.03, 4.43, 44.08], [-0.32, 3.67, 43.65], [-3.26, 6.11, 43.45], [2.64, 6.72, 43.18], [-0.68, 8.3, 43.21], [1.82, 8.24, 43.16], [-1.93, 3.47, 43.07], [1.25, 3.96, 42.96], [4.23, 6.47, 42.58], [1.53, 5.6, 42.34], [-2.04, 6.39, 42.19], [1.69, 2.98, 41.58], [-1.91, 3.83, 41.33], [-0.11, 9.23, 40.94], [-1.66, 5.49, 40.73], [1.49, 5.99, 40.59], [0.3, 1.19, 40.5], [2.28, 7.52, 40.49], [1.5, 9.06, 40.4], [-1.66, 9.55, 40.26], [-0.13, 5.83, 40.05], [2.54, 4.88, 39.67], [-2.8, 5.72, 39.41], [-2.07, 8.56, 38.88], [1.52, 9.41, 38.63], [-0.28, 2.13, 38.25], [-3.22, 4.74, 38.04], [2.57, 5.23, 37.9], [-0.7, 6.77, 37.8], [1.79, 6.77, 37.8], [2.58, 8.3, 37.71], [1.26, 2.48, 37.57], [-0.29, 11.38, 37.35], [1.51, 4.13, 36.97], [-2.09, 4.99, 36.72], [-2.78, 7.81, 36.2], [2.56, 8.66, 35.94], [-0.11, 7.74, 35.56], [-1.66, 4.0, 35.35], [1.49, 4.5, 35.2], [-4.17, 6.02, 35.12], [2.28, 6.03, 35.11], [1.5, 7.57, 35.01], [-1.66, 8.06, 34.87], [-0.13, 4.34, 34.66], [-1.93, 9.71, 34.28], [-2.8, 4.25, 34.04], [-2.08, 7.1, 33.47], [1.54, 7.92, 33.23], [-0.26, 0.65, 32.74], [1.26, 9.58, 32.67], [2.59, 3.77, 32.56], [-0.68, 5.28, 32.46], [1.86, 5.31, 32.27], [2.58, 6.89, 32.21], [-3.17, 7.35, 32.13], [-0.28, 9.91, 31.99], [1.55, 2.72, 31.58], [-2.11, 3.57, 31.35], [-2.72, 6.4, 30.72], [2.54, 7.31, 30.43], [-0.04, 6.53, 30.49], [-1.65, 2.7, 29.91], [1.49, 3.12, 29.83], [0.22, 10.98, 29.88], [2.18, 4.69, 29.35], [1.38, 6.24, 29.57], [-1.46, 6.85, 29.58], [-0.1, 3.04, 29.34], [-1.85, 8.44, 28.95], [1.79, 9.46, 28.54]], "relaxed_positions_A": [[-0.0, 4.61, 7.23], [-0.0, 1.7, 7.22], [2.23, 3.16, 7.11], [-2.23, 7.93, 9.34], [2.24, 4.72, 9.35], [-4.47, 6.32, 9.32], [0.0, 4.74, 11.6], [0.0, 1.58, 11.6], [2.24, 3.16, 11.6], [-2.24, 7.9, 13.83], [2.24, 4.74, 13.83], [0.0, 0.0, 13.83], [0.0, 4.74, 16.07], [0.0, 1.58, 16.07], [2.24, 3.16, 16.07], [-2.24, 7.9, 18.3], [2.24, 4.74, 18.3], [0.0, 0.0, 18.3], [0.0, 4.74, 20.54], [0.0, 1.58, 20.54], [2.24, 3.16, 20.54], [-2.24, 7.9, 22.78], [2.23, 4.75, 22.78], [4.47, 6.32, 22.72], [0.0, 4.71, 25.06], [-0.02, 1.55, 24.96], [2.23, 3.18, 25.03], [-2.32, 7.86, 27.12], [2.3, 4.8, 27.26], [4.46, 6.33, 27.13], [-0.0, 10.93, 7.23], [-0.0, 8.03, 7.22], [2.23, 9.48, 7.11], [2.24, 7.93, 9.34], [-2.23, 4.72, 9.35], [0.0, 6.32, 9.32], [0.0, 11.06, 11.6], [0.0, 7.9, 11.6], [2.24, 9.48, 11.6], [2.24, 7.9, 13.83], [-2.24, 4.74, 13.83], [0.0, 6.32, 13.83], [0.0, 11.06, 16.07], [0.0, 7.9, 16.07], [2.24, 9.48, 16.07], [2.24, 7.9, 18.3], [-2.24, 4.74, 18.3], [0.0, 6.32, 18.3], [0.0, 11.06, 20.54], [0.0, 7.9, 20.54], [2.24, 9.48, 20.54], [2.23, 7.9, 22.75], [-2.24, 4.75, 22.76], [-0.0, 6.32, 22.81], [0.0, 11.09, 24.98], [-0.01, 7.93, 25.03], [-2.24, 3.17, 24.95], [2.21, 8.03, 27.2], [-2.29, 4.62, 27.25], [-0.02, 6.3, 27.33], [1.54, 5.25, 46.67], [-1.69, 4.85, 46.47], [-0.18, 10.43, 46.37], [-1.52, 6.34, 45.71], [1.56, 6.93, 45.99], [0.13, 3.15, 45.99], [2.15, 8.57, 46.28], [1.43, 10.14, 45.93], [2.9, 4.73, 45.64], [-0.06, 7.12, 45.37], [2.87, 6.36, 44.89], [-2.81, 7.09, 44.86], [2.31, 3.67, 44.35], [-3.02, 4.42, 44.09], [-0.31, 3.66, 43.67], [-3.25, 6.11, 43.46], [2.65, 6.71, 43.2], [-0.67, 8.29, 43.23], [1.83, 8.23, 43.17], [-1.91, 3.46, 43.08], [1.26, 3.95, 42.98], [4.24, 6.46, 42.6], [1.54, 5.6, 42.36], [-2.03, 6.39, 42.21], [1.7, 2.97, 41.6], [-1.9, 3.82, 41.34], [-0.1, 9.22, 40.96], [-1.65, 5.48, 40.75], [1.5, 5.99, 40.6], [0.31, 1.18, 40.51], [2.29, 7.52, 40.51], [1.51, 9.05, 40.41], [-1.65, 9.54, 40.27], [-0.12, 5.83, 40.06], [2.55, 4.87, 39.68], [-2.79, 5.72, 39.43], [-2.06, 8.56, 38.9], [1.53, 9.4, 38.65], [-0.27, 2.13, 38.27], [-3.21, 4.73, 38.05], [2.58, 5.22, 37.91], [-0.69, 6.77, 37.81], [1.8, 6.76, 37.82], [2.59, 8.29, 37.72], [1.27, 2.47, 37.58], [-0.28, 11.37, 37.37], [1.52, 4.13, 36.98], [-2.08, 4.98, 36.73], [-2.77, 7.8, 36.21], [2.57, 8.66, 35.96], [-0.1, 7.73, 35.57], [-1.65, 3.99, 35.36], [1.5, 4.5, 35.22], [-4.16, 6.01, 35.13], [2.29, 6.03, 35.12], [1.51, 7.56, 35.03], [-1.65, 8.05, 34.89], [-0.12, 4.34, 34.68], [-1.92, 9.71, 34.3], [-2.81, 4.23, 34.07], [-2.08, 7.08, 33.5], [1.55, 7.92, 33.26], [-0.26, 0.63, 32.75], [1.26, 9.57, 32.69], [2.59, 3.77, 32.57], [-0.67, 5.28, 32.45], [1.86, 5.3, 32.31], [2.58, 6.88, 32.21], [-3.16, 7.34, 32.13], [-0.28, 9.92, 32.01], [1.56, 2.71, 31.6], [-2.1, 3.55, 31.39], [-2.68, 6.38, 30.74], [2.56, 7.3, 30.44], [-0.01, 6.57, 30.55], [-1.64, 2.7, 29.94], [1.5, 3.13, 29.85], [0.22, 10.99, 29.88], [2.19, 4.69, 29.38], [1.37, 6.25, 29.57], [-1.41, 6.86, 29.58], [-0.1, 3.07, 29.37], [-1.86, 8.43, 28.97], [1.79, 9.47, 28.57]], "largest_force_eV_per_A": 0.075}, "notes_on_the_results": {"warnings": ["In the slab of SrAl₄O₇, the elements' potentials have shifted from the bulk's by amounts that differ by 0.29 eV, and their mean places its edges.", "Alone, the slab of SrAl₄O₇ has rearranged, moving an atom of O by 1.7 Å. Its bare levels are that slab's, and the work is measured against it."]}, "run_times": ["structure search with the learned potential PET-MAD and D3 (144 atoms): 354 s on 16 vCPUs (Intel Xeon).", "r²SCAN+rVV10 potentials and edges of a bulk crystal in our DFT code, 2 runs (3 to 24 atoms): 5 to 6 s each on 16 vCPUs (AMD EPYC).", "HSE06 band edges of a bulk crystal in our DFT code, 2 runs (3 to 24 atoms): 7 to 15 s each on 16 vCPUs (AMD EPYC).", "r²SCAN+rVV10 relaxation of a slab in our DFT code, 3 runs (60 to 144 atoms): 42 to 118 s each on 16 vCPUs (AMD EPYC, Intel Xeon).", "r²SCAN+rVV10 single point of a slab in our DFT code, 3 runs (60 to 144 atoms): 27 to 323 s each on 16 vCPUs (AMD EPYC)."]}